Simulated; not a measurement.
{"subject": "Diffusion of As as an interstitial, or on a site beside an interstitial Si atom, at charge 0, along the Σ5 (001) twist boundary of Si (diamond)", "series": ["Interstitials diffusing along the Σ5 (001) twist boundary of Si (diamond), in which the moving element or its charge changes", "Diffusion of As as an interstitial, or on a site beside an interstitial Si atom, at charge 0, along grain boundaries of Si (diamond), in which the boundary changes"], "method": "Plane-wave PAW r²SCAN, at a cutoff of 390 eV, with no spin–orbit coupling, zero-point energy, tunnelling or entropy. The periodic cell has 252 sites and one defect, 12.2 Å from its images. Its size is fixed, as are the atoms at its second boundary, 15.7 Å away on one side and 18.2 Å on the other side. The perfect crystal's cell has 216 sites, and meshes that are about as dense. A learned potential proposed the defect's forms and the hops between them, some of several atoms at once, within about 4.5 Å of the boundary. An optimiser of ours then relaxed on r²SCAN's forces the forms that might be lowest, and the forms and saddles of the lowest routes, aiming at 0.03 eV/Å, on 4 k-points and with a Gaussian smearing of 0.01 eV. It passed by those of the host's hops that the potential, corrected by the case's DFT results, put about 0.3 eV or more under their route's top. Hops in which atoms pass from site to site in a ring round the cell were left out. Each relaxed hop was traced from end to end, in steps that move no atom by more than about 0.7 Å, so a short one may have no points but its ends and its top. No frequencies were calculated. Each energy is a single point on 4 k-points, with a search for lower electronic states, extrapolated from a smearing of 0.01 eV. In the hybrids that search is the program's lighter one. The other methods are such single points on r²SCAN's deciding structures, on 4 k-points, scaled to their own volume of Si: HSE06 (300 eV, lengths × 0.999), DD-PBE0 (300 eV, lengths × 1.0024) and PBEsol (300 eV, lengths × 0.9978). Lengths, charges and moments are r²SCAN's. DD-PBE0 is a dielectric-dependent hybrid, whose share of exact exchange, 0.085, is one over r²SCAN's electronic permittivity of the host. Levels are means over the k-points, counted from the perfect crystal's valence edge. One with little share near the defect is the host's. A route is a chain of hops that carries As on without end, at least partly along the named direction, and its migration barrier is its highest point over that defect's lowest form. A guest and its vacancy or extra atom travel together, within about half the cell's width, so routes on which they part are left out. Each migration barrier counts from the lowest state in its own cell, so where the boundary binds the mover it can have a higher one than the crystal and still carry more.", "known_errors": "In random cases with a gap, a second search, twice as hard and on another potential, changed the easiest direction's value by 0.14 eV on average (10% of the mean value), and by over 0.1 eV in 2 of 12, and the other direction's by 0.05 eV on average (3% of the mean value), and by over 0.1 eV in 1 of 10. In tests, mostly of metals' grain boundaries, a new search in a cell of about twice the area changed the easiest direction's value by 0.15 eV on average (8% of the mean value), and by over 0.1 eV in 7 of 12, and the other direction's by 0.13 eV on average (6% of the mean value), and by over 0.1 eV in 3 of 11. One ordered boundary or interface at 0 K isn't a real one, which is more disordered and has many routes.", "lab_check": "Too few measurements could be compared to pass or fail our migration barriers in semiconductors. The mean error of r²SCAN was 1.39 eV for 5 activation energies of guests in polycrystalline Si, two of them of one guest (51% of their size, with 4 of ours too low). A dopant's measured one includes the cost of forming the defect that carries it, which a migration barrier doesn't. Counted instead from the dopant on its site, as we did only afterwards, As's two values are 30 and 33% too low.", "clean_boundary": {"method": "r²SCAN", "crystal": "diamond", "sigma": 5, "disorientation_deg": 36.87, "energy_J_m2": 0.833, "excess_volume_A": -0.2, "work_of_separation_J_m2": 2.68, "roomiest_hole_radius_A": 2.56, "roomiest_hole_radius_in_the_bulk_A": 2.36, "repeat_in_coincidence_cells": 1, "found_by": "A search of 7,243 trials on interatomic potentials, ranked by the learned PET-MAD, varied the grains' slide, the boundary's number of atoms and its repeat, at the crystal's composition. r²SCAN relaxed the lowest candidates, and this is the lowest of those that ended soundly, or the simplest that ties with it. Another form lies within 3% of its energy."}, "gap_of_the_perfect_crystal_eV": {"r²SCAN": 0.77, "HSE06": 1.13, "DD-PBE0": 0.99, "PBEsol": 0.47}, "doubts": ["Some of these results are doubtful; see the notes after them."], "in_the_perfect_crystal": [{"defect": "As as an interstitial, or on a site beside an interstitial Si atom", "searched": {"PET-MAD": {"starts": 104, "forms": 10, "paths": 164}, "r²SCAN": {"forms": 3, "paths": 5, "further_tops_looked_at": 27}}, "forms": [{"form": "A", "As": {"neighbours_A": {"Si": [2.27, 2.27]}, "next_atom_beyond_those_A": 2.71, "Voronoi_volume_A3": 19.9, "from_the_nearest_Si_site_A": 1.5, "moment_muB": 0.35}, "host_atoms_well_off_their_sites": 1, "levels": {"r²SCAN": {"highest_filled": {"eV": 0.02, "share_near_the_defect": 0.5}, "lowest_empty": {"eV": 0.56, "share_near_the_defect": 0.47}, "cell_moment_muB": 1.0}, "HSE06": {"highest_filled": {"eV": 0.11, "share_near_the_defect": 0.54}, "lowest_empty": {"eV": 0.93, "share_near_the_defect": 0.47}, "cell_moment_muB": 1.0}}, "over_the_lowest_form_eV": {"r²SCAN": 0.0}}], "main_hops": [{"hop": 1, "between_forms": ["A", "A"], "atoms_that_move_A": [["As", 1.95]], "As_at_the_top": {"neighbours_A": {"Si": [2.27, 2.27, 2.57, 2.57, 2.92, 2.92]}, "next_atom_beyond_those_A": 3.41, "Voronoi_volume_A3": 19.5, "moment_muB": 0.19}, "levels": {"r²SCAN": {"highest_filled": {"eV": 0.12, "share_near_the_defect": 0.54}, "lowest_empty": {"eV": 0.46, "share_near_the_defect": 0.53}, "cell_moment_muB": 1.0}}, "top_over_its_two_ends_eV": {"r²SCAN": [0.05, 0.05]}, "top_over_the_lowest_form_eV": {"r²SCAN": 0.05}}, {"hop": 2, "between_forms": ["A", "A"], "atoms_that_move_A": [["Si", 1.37], ["As", 0.98]], "As_at_the_top": {"neighbours_A": {"Si": [2.23, 2.33, 2.33]}, "next_atom_beyond_those_A": 2.94, "Voronoi_volume_A3": 19.4, "moment_muB": 0.03}, "levels": {"r²SCAN": {"highest_filled": {"eV": 0.37, "share_near_the_defect": 0.54}, "lowest_empty": {"eV": 0.91, "share_near_the_defect": 0.17}, "cell_moment_muB": 1.0}, "HSE06": {"highest_filled": {"eV": 0.51, "share_near_the_defect": 0.56}, "lowest_empty": {"eV": 1.27, "share_near_the_defect": 0.18}, "cell_moment_muB": 1.0}}, "top_over_its_two_ends_eV": {"r²SCAN": [0.16, 0.16]}, "top_over_the_lowest_form_eV": {"r²SCAN": 0.16}}], "lowest_route_in_any_direction": {"hops_in_a_repeat": 6, "repeat_A": 3.85, "highest_hop": 2, "migration_barrier_eV": {"r²SCAN": 0.16, "HSE06": 0.18, "DD-PBE0": 0.21, "PBEsol": 0.24}}}], "at_the_boundary": [{"defect": "As as an interstitial, or on a site beside an interstitial Si atom", "searched": {"PET-MAD": {"starts": 366, "forms": 276, "paths": 644}, "r²SCAN": {"forms": 34, "paths": 20, "further_tops_looked_at": 22}}, "forms": [{"form": "A", "As": {"height_A": 2.98, "neighbours_A": {"Si": [2.27, 2.29]}, "next_atom_beyond_those_A": 3.0, "Voronoi_volume_A3": 21.2, "from_the_nearest_Si_site_A": 1.74, "moment_muB": 0.44}, "levels": {"r²SCAN": {"highest_filled": {"eV": -0.19, "share_near_the_defect": 0.32}, "lowest_empty": {"eV": 0.46, "share_near_the_defect": 0.48}, "cell_moment_muB": 1.0}, "HSE06": {"highest_filled": {"eV": -0.16, "share_near_the_defect": 0.36}, "lowest_empty": {"eV": 0.82, "share_near_the_defect": 0.48}, "cell_moment_muB": 1.0}}, "over_the_lowest_form_eV": {"r²SCAN": 0.0}}, {"form": "B", "As": {"height_A": 0.05, "neighbours_A": {"Si": [2.31, 2.31]}, "next_atom_beyond_those_A": 2.66, "Voronoi_volume_A3": 18.3, "from_the_nearest_Si_site_A": 1.73, "moment_muB": 0.26}, "levels": {"r²SCAN": {"highest_filled": {"eV": 0.14, "share_near_the_defect": 0.43}, "lowest_empty": {"eV": 0.52, "share_near_the_defect": 0.46}, "cell_moment_muB": 1.0}, "HSE06": {"highest_filled": {"eV": 0.22, "share_near_the_defect": 0.44}, "lowest_empty": {"eV": 0.82, "share_near_the_defect": 0.48}, "cell_moment_muB": 1.0}}, "over_the_lowest_form_eV": {"r²SCAN": 0.01}}, {"form": "C", "As": {"height_A": 1.3, "neighbours_A": {"Si": [2.3, 2.31]}, "next_atom_beyond_those_A": 2.62, "Voronoi_volume_A3": 19.3, "from_the_nearest_Si_site_A": 1.8, "moment_muB": 0.27}, "levels": {"r²SCAN": {"highest_filled": {"eV": -0.02, "share_near_the_defect": 0.38}, "lowest_empty": {"eV": 0.39, "share_near_the_defect": 0.42}, "cell_moment_muB": 1.0}}, "over_the_lowest_form_eV": {"r²SCAN": 0.36}}, {"form": "D", "As": {"height_A": 1.77, "neighbours_A": {"Si": [2.26, 2.27]}, "next_atom_beyond_those_A": 2.78, "Voronoi_volume_A3": 19.7, "from_the_nearest_Si_site_A": 1.58, "moment_muB": 0.35}, "host_atoms_well_off_their_sites": 1, "levels": {"r²SCAN": {"highest_filled": {"eV": 0.21, "share_near_the_defect": 0.5}, "lowest_empty": {"eV": 0.71, "share_near_the_defect": 0.5}, "cell_moment_muB": 1.0}}, "over_the_lowest_form_eV": {"r²SCAN": 1.49}}, {"form": "E", "As": {"height_A": 0.16, "neighbours_A": {"Si": [2.31, 2.32, 2.33]}, "next_atom_beyond_those_A": 2.77, "Voronoi_volume_A3": 18.3, "from_the_nearest_Si_site_A": 1.65, "moment_muB": 0.03}, "host_atoms_well_off_their_sites": 1, "levels": {"r²SCAN": {"highest_filled": {"eV": 0.18, "share_near_the_defect": 0.32}, "lowest_empty": {"eV": 0.56, "share_near_the_defect": 0.27}, "cell_moment_muB": 1.0}}, "over_the_lowest_form_eV": {"r²SCAN": 1.53}}, {"form": "F", "As": {"height_A": 0.31, "neighbours_A": {"Si": [2.25, 2.31, 2.37]}, "next_atom_beyond_those_A": 2.89, "Voronoi_volume_A3": 19.7, "from_the_nearest_Si_site_A": 1.11, "moment_muB": 0.02}, "Si_atom_farthest_off_a_site": {"height_A": 0.64, "neighbours_A": {"As": [2.25], "Si": [2.28, 2.3]}, "next_atom_beyond_those_A": 2.64, "Voronoi_volume_A3": 19.0, "from_the_nearest_Si_site_A": 1.48}, "As_to_that_A": 2.25, "host_atoms_well_off_their_sites": 1, "levels": {"r²SCAN": {"highest_filled": {"eV": 0.54, "share_near_the_defect": 0.46}, "lowest_empty": {"eV": 0.92, "share_near_the_defect": 0.34}, "cell_moment_muB": 1.0}}, "over_the_lowest_form_eV": {"r²SCAN": 1.69}}], "main_hops": [{"hop": 1, "between_forms": ["one that isn't listed", "one that isn't listed"], "atoms_that_move_A": [["As", 1.97]], "As_at_the_top": {"height_A": 0.37, "neighbours_A": {"Si": [2.51, 2.54, 2.54, 2.56, 2.6, 2.89, 2.91, 3.01, 3.09]}, "next_atom_beyond_those_A": 3.51, "Voronoi_volume_A3": 17.9, "moment_muB": 0.18}, "levels": {"r²SCAN": {"highest_filled": {"eV": 0.12, "share_near_the_defect": 0.41}, "lowest_empty": {"eV": 0.44, "share_near_the_defect": 0.41}, "cell_moment_muB": 1.0}}, "top_over_the_lowest_form_eV": {"r²SCAN": 1.89}}, {"hop": 2, "between_forms": ["C", "F"], "atoms_that_move_A": [["As", 2.6], ["Si", 1.05]], "As_at_the_top": {"height_A": 0.1, "neighbours_A": {"Si": [2.21, 2.28, 2.3]}, "next_atom_beyond_those_A": 3.03, "Voronoi_volume_A3": 21.3, "moment_muB": 0.06}, "levels": {"r²SCAN": {"highest_filled": {"eV": 0.55, "share_near_the_defect": 0.51}, "lowest_empty": {"eV": 0.88, "share_near_the_defect": 0.4}, "cell_moment_muB": 1.0}, "HSE06": {"highest_filled": {"eV": 0.71, "share_near_the_defect": 0.54}, "lowest_empty": {"eV": 1.22, "share_near_the_defect": 0.41}, "cell_moment_muB": 1.0}}, "top_over_its_two_ends_eV": {"r²SCAN": [1.6, 0.27]}, "top_over_the_lowest_form_eV": {"r²SCAN": 1.96}}, {"hop": 3, "between_forms": ["one that isn't listed", "one that isn't listed"], "atoms_that_move_A": [["Si", 1.52], ["Si", 1.1]], "Si_at_the_top": {"height_A": 1.51, "neighbours_A": {"Si": [2.26, 2.35, 2.36]}, "next_atom_beyond_those_A": 2.73, "Voronoi_volume_A3": 19.1, "moment_muB": 0.0}, "levels": {"r²SCAN": {"highest_filled": {"eV": 0.76, "share_near_the_defect": 0.51}, "lowest_empty": {"eV": 1.04, "share_near_the_defect": 0.23}}, "HSE06": {"highest_filled": {"eV": 0.83, "share_near_the_defect": 0.56}, "lowest_empty": {"eV": 1.26, "share_near_the_defect": 0.43}, "cell_moment_muB": 1.0}}, "top_over_the_lowest_form_eV": {"r²SCAN": 1.97}}, {"hop": 4, "between_forms": ["one that isn't listed", "one that isn't listed"], "atoms_that_move_A": [["As", 1.9], ["Si", 1.3], ["Si", 1.07]], "As_at_the_top": {"height_A": 0.11, "neighbours_A": {"Si": [2.29, 2.36, 2.41, 2.56]}, "next_atom_beyond_those_A": 2.86, "Voronoi_volume_A3": 18.8, "moment_muB": 0.07}, "levels": {"r²SCAN": {"highest_filled": {"eV": 0.68, "share_near_the_defect": 0.58}, "lowest_empty": {"eV": 1.01, "share_near_the_defect": 0.18}, "cell_moment_muB": 1.0}}, "top_over_the_lowest_form_eV": {"r²SCAN": 2.04}}, {"hop": 5, "between_forms": ["one that isn't listed", "one that isn't listed"], "atoms_that_move_A": [["As", 1.17], ["Si", 1.1], ["Si", 0.95]], "As_at_the_top": {"height_A": 0.6, "neighbours_A": {"Si": [2.24, 2.45, 2.65, 2.78, 2.8, 2.86]}, "next_atom_beyond_those_A": 3.21, "Voronoi_volume_A3": 19.2, "moment_muB": 0.19}, "levels": {"r²SCAN": {"highest_filled": {"eV": 0.37, "share_near_the_defect": 0.61}, "lowest_empty": {"eV": 0.66, "share_near_the_defect": 0.59}, "cell_moment_muB": 1.0}, "HSE06": {"highest_filled": {"eV": 0.49, "share_near_the_defect": 0.63}, "lowest_empty": {"eV": 0.98, "share_near_the_defect": 0.61}, "cell_moment_muB": 1.0}}, "top_over_the_lowest_form_eV": {"r²SCAN": 2.05}}, {"hop": 6, "between_forms": ["E", "D"], "atoms_that_move_A": [["As", 1.81], ["Si", 0.85], ["Si", 0.83]], "As_at_the_top": {"height_A": 0.92, "neighbours_A": {"Si": [2.4, 2.43, 2.47, 2.54, 2.6, 2.7, 2.79]}, "next_atom_beyond_those_A": 3.19, "Voronoi_volume_A3": 17.0, "moment_muB": 0.12}, "levels": {"r²SCAN": {"highest_filled": {"eV": 0.68, "share_near_the_defect": 0.48}, "lowest_empty": {"eV": 0.9, "share_near_the_defect": 0.39}, "cell_moment_muB": 1.0}, "HSE06": {"highest_filled": {"eV": 0.85, "share_near_the_defect": 0.51}, "lowest_empty": {"eV": 1.26, "share_near_the_defect": 0.4}, "cell_moment_muB": 1.0}}, "top_over_its_two_ends_eV": {"r²SCAN": [0.55, 0.59]}, "top_over_the_lowest_form_eV": {"r²SCAN": 2.08}}], "lowest_route_along_[310]": {"hops_in_a_repeat": 11, "repeat_A": {"[310]": 8.61, "[-130]": 0.0}, "highest_hop": 3, "migration_barrier_eV": {"r²SCAN": 1.97, "HSE06": 2.04, "DD-PBE0": 1.91, "PBEsol": 1.78}}, "lowest_route_along_[-130]": {"hops_in_a_repeat": 18, "repeat_A": {"[310]": 0.0, "[-130]": 8.61}, "highest_hop": 6, "migration_barrier_eV": {"r²SCAN": 2.08, "HSE06": 2.17, "DD-PBE0": 1.95, "PBEsol": 1.78}}}], "result": {"in the perfect crystal": {"migration_barrier_eV": {"r²SCAN": 0.16, "HSE06": 0.18, "DD-PBE0": 0.21, "PBEsol": 0.24}}, "along [310]": {"migration_barrier_eV": {"r²SCAN": 1.97, "HSE06": 2.04, "DD-PBE0": 1.91, "PBEsol": 1.78}}, "along [-130]": {"migration_barrier_eV": {"r²SCAN": 2.08, "HSE06": 2.17, "DD-PBE0": 1.95, "PBEsol": 1.78}}, "segregation_energy_eV_negative_if_bound": {"r²SCAN": -2.07, "HSE06": -2.12, "DD-PBE0": -1.96, "PBEsol": -1.79}, "easiest_top_over_the_lowest_state_in_the_perfect_crystal_eV": {"r²SCAN": -0.11, "HSE06": -0.08, "DD-PBE0": -0.05, "PBEsol": -0.01}, "easiest_direction_less_the_perfect_crystal_eV": {"r²SCAN": 1.81, "HSE06": 1.86, "DD-PBE0": 1.7, "PBEsol": 1.54}, "agreement": "The methods agree on the sign. In r²SCAN, HSE06, DD-PBE0 and PBEsol the migration barrier is higher along the boundary. They span 0.32 eV, or 17% of the largest.", "with_the_segregation_energy_counted": {"about": "That difference plus the segregation energy is the change in the activation energy of the flux that this defect carries, while it's dilute and in equilibrium with the perfect crystal. A strongly bound one soon fills its sites, and then gains less. Another defect may carry more.", "easiest_direction_less_the_perfect_crystal_eV": {"r²SCAN": -0.27, "HSE06": -0.26, "DD-PBE0": -0.26, "PBEsol": -0.25}, "agreement": "The methods agree on the sign. In r²SCAN, HSE06, DD-PBE0 and PBEsol that flux has a lower activation energy along the boundary. They span 0.02 eV, or 7% of the largest."}, "log10_rates": {"about": "The common logarithm of (kT/h) exp(−E/kT), per second, with that migration barrier as E. The prefactor is assumed, and entropies and correlation are left out, so it may be off by a few powers of ten. It's for a defect that is already there.", "at_400_C": {"easiest direction": {"r²SCAN": -1.6, "HSE06": -2.1, "DD-PBE0": -1.2, "PBEsol": -0.2, "spread": 1.9}, "perfect crystal": {"r²SCAN": 11.9, "HSE06": 11.8, "DD-PBE0": 11.6, "PBEsol": 11.4, "spread": 0.5}}, "at_1000_C": {"easiest direction": {"r²SCAN": 5.6, "HSE06": 5.3, "DD-PBE0": 5.9, "PBEsol": 6.4, "spread": 1.1}, "perfect crystal": {"r²SCAN": 12.8, "HSE06": 12.7, "DD-PBE0": 12.6, "PBEsol": 12.5, "spread": 0.3}}}}, "structures": {"of": "As as an interstitial, or on a site beside an interstitial Si atom, at the boundary, relaxed in r²SCAN", "cell_A": [[8.6081, 8.6081, 0.0], [-8.6081, 8.6081, 0.0], [1.5371, -4.3035, 33.903]], "boundary_at_z_A": 16.95, "symbols": "Si Si Si Si Si Si Si Si Si Si Si Si Si Si Si Si Si Si Si Si Si Si Si Si Si Si Si Si Si Si Si Si Si Si Si Si Si Si Si Si Si Si Si Si Si Si Si Si Si Si Si Si Si Si Si Si Si Si Si Si Si Si Si Si Si Si Si Si Si Si Si Si Si Si Si Si Si Si Si Si Si Si Si Si Si Si Si Si Si Si Si Si Si Si Si Si Si Si Si Si Si Si Si Si Si Si Si Si Si Si Si Si Si Si Si Si Si Si Si Si Si Si Si Si Si Si Si Si Si Si Si Si Si Si Si Si Si Si Si Si Si Si Si Si Si Si Si Si Si Si Si Si Si Si Si Si Si Si Si Si Si Si Si Si Si Si Si Si Si Si Si Si Si Si Si Si Si Si Si Si Si Si Si Si Si Si Si Si Si Si Si Si Si Si Si Si Si Si Si Si Si Si Si Si Si Si Si Si Si Si Si Si Si Si Si Si Si Si Si Si Si Si Si Si Si Si Si Si Si Si Si Si Si Si Si Si Si Si Si Si Si Si Si Si Si Si Si Si Si Si Si Si As", "lowest_form_A": [[1.14, 3.51, 0.18], [2.29, 1.55, 0.42], [5.96, 2.1, 0.69], [6.83, 5.95, 0.91], [0.69, 0.08, 1.31], [4.99, 7.39, 1.31], [3.16, 5.95, 1.7], [4.03, 2.1, 1.92], [7.7, 1.55, 2.19], [0.24, 3.51, 2.43], [1.67, 7.29, 2.92], [7.29, 5.19, 3.05], [3.61, 4.06, 3.06], [4.88, 0.3, 3.14], [6.64, -4.01, 33.38], [7.92, -0.24, 33.46], [4.24, 0.88, 33.46], [9.86, 2.98, 33.59], [1.14, 12.12, 0.18], [2.29, 10.16, 0.42], [5.96, 10.71, 0.69], [6.83, 14.56, 0.91], [0.69, 8.69, 1.31], [4.99, 16.0, 1.31], [3.16, 14.56, 1.7], [4.03, 10.7, 1.92], [7.7, 10.16, 2.19], [0.24, 12.12, 2.43], [1.67, 15.9, 2.92], [7.29, 13.79, 3.05], [3.61, 12.67, 3.06], [4.88, 8.9, 3.14], [6.64, 4.6, 33.38], [7.92, 8.37, 33.46], [4.24, 9.49, 33.46], [9.86, 11.59, 33.59], [1.78, 3.26, 4.25], [6.73, 1.15, 4.28], [5.37, 4.73, 4.36], [8.66, 6.46, 4.38], [3.23, -0.49, 4.46], [2.48, 1.39, 5.64], [7.73, -0.42, 5.67], [4.32, 6.43, 5.69], [6.05, 2.95, 5.69], [0.9, 4.81, 5.76], [4.27, 2.16, 7.02], [6.01, 7.35, 7.04], [0.83, 0.5, 7.06], [7.74, 3.85, 7.07], [2.64, 5.6, 7.1], [6.86, 5.61, 8.38], [1.72, 7.37, 8.36], [5.14, 0.44, 8.4], [3.45, 3.86, 8.44], [8.57, 2.17, 8.48], [8.59, 6.49, 9.72], [5.17, 4.76, 9.77], [3.45, -0.42, 9.8], [6.84, 1.27, 9.82], [1.73, 3.03, 9.81], [5.97, 3.03, 11.13], [0.84, 4.77, 11.13], [7.76, -0.49, 11.14], [2.58, 1.29, 11.16], [4.23, 6.46, 11.1], [7.76, 3.73, 12.45], [2.54, 5.64, 12.53], [4.28, 2.16, 12.52], [0.84, 0.45, 12.5], [6.12, -1.39, 12.57], [5.37, 0.48, 13.77], [8.6, 2.07, 13.86], [3.23, 3.84, 13.84], [1.83, -1.12, 13.94], [6.94, 4.82, 14.31], [3.72, -0.33, 15.08], [4.91, 4.42, 15.28], [1.31, 3.38, 15.16], [6.94, 1.28, 15.31], [8.51, 4.82, 16.02], [0.88, -1.68, 16.03], [4.63, 6.48, 16.27], [5.43, 2.55, 16.6], [3.6, 1.13, 16.95], [7.93, -0.13, 16.92], [1.78, 2.6, 17.3], [2.64, -2.17, 17.54], [6.33, -1.59, 17.8], [7.5, 5.02, 18.16], [8.93, 1.25, 18.55], [5.93, 3.35, 18.72], [2.26, 4.5, 18.65], [3.49, -0.38, 18.77], [9.05, 5.29, 19.93], [5.37, -1.18, 19.9], [4.0, 3.84, 19.99], [7.33, 2.1, 20.02], [1.86, 0.45, 20.08], [1.12, -1.42, 21.27], [6.38, 0.39, 21.3], [4.71, 5.61, 21.31], [2.96, 2.14, 21.32], [8.16, 3.76, 21.44], [2.92, -2.19, 22.64], [8.08, -0.52, 22.65], [6.4, 4.71, 22.69], [4.66, 1.24, 22.68], [1.28, 2.99, 22.73], [8.98, 1.21, 24.01], [3.77, -0.47, 24.02], [5.51, 2.98, 24.03], [7.24, -2.19, 24.05], [2.1, 4.72, 24.06], [7.25, 2.11, 25.36], [5.5, -1.33, 25.37], [8.97, -3.04, 25.39], [2.07, 0.4, 25.4], [3.81, 3.84, 25.42], [6.36, 0.4, 26.72], [8.1, 3.84, 26.74], [9.82, -1.34, 26.75], [4.68, -3.04, 26.76], [2.92, 2.12, 26.78], [8.07, -0.48, 28.08], [2.94, -2.18, 28.08], [4.66, 1.25, 28.12], [6.41, 4.72, 28.12], [9.8, 3.02, 28.13], [8.89, 1.25, 29.41], [3.78, -0.48, 29.46], [5.51, 3.0, 29.46], [2.1, 4.76, 29.49], [7.27, -2.17, 29.51], [2.02, 0.46, 30.74], [7.2, 2.1, 30.82], [5.47, -1.38, 30.83], [3.79, 3.84, 30.84], [9.05, -2.94, 30.89], [8.29, 3.8, 32.05], [2.86, 2.14, 32.14], [6.16, 0.41, 32.15], [4.79, -3.18, 32.23], [9.75, -1.06, 32.27], [1.77, 11.87, 4.25], [6.73, 9.75, 4.28], [5.37, 13.34, 4.36], [8.66, 15.08, 4.37], [3.22, 8.12, 4.46], [2.47, 10.0, 5.63], [7.75, 8.18, 5.68], [4.32, 15.03, 5.69], [6.06, 11.56, 5.69], [0.88, 13.39, 5.78], [4.25, 10.79, 7.01], [6.01, 15.96, 7.04], [0.81, 9.12, 7.04], [7.76, 12.5, 7.03], [2.62, 14.2, 7.1], [6.86, 14.23, 8.38], [1.75, 15.96, 8.4], [5.13, 9.07, 8.37], [3.43, 12.48, 8.44], [8.61, 10.84, 8.42], [8.62, 15.07, 9.71], [5.14, 13.4, 9.75], [3.41, 8.22, 9.75], [6.85, 10.01, 9.69], [1.69, 11.66, 9.82], [5.95, 11.69, 11.08], [0.82, 13.42, 11.16], [7.78, 8.3, 10.98], [2.55, 9.92, 11.15], [4.32, 15.09, 11.19], [7.7, 12.45, 12.42], [2.51, 14.33, 12.52], [4.19, 10.95, 12.47], [0.87, 8.98, 12.52], [5.92, 7.64, 12.2], [5.26, 9.3, 13.67], [8.53, 10.75, 13.81], [3.22, 12.58, 13.85], [1.88, 7.43, 13.94], [6.84, 13.96, 13.96], [3.76, 8.28, 15.04], [5.01, 13.13, 15.16], [1.44, 11.87, 15.21], [6.92, 9.88, 15.26], [8.38, 13.67, 15.79], [0.93, 7.02, 16.03], [4.58, 15.08, 16.3], [5.48, 11.23, 16.52], [3.7, 9.73, 16.94], [7.93, 8.47, 16.89], [1.88, 11.15, 17.35], [2.69, 6.47, 17.51], [6.36, 6.98, 17.8], [7.48, 13.67, 18.04], [8.91, 9.86, 18.53], [5.93, 11.99, 18.66], [2.25, 13.08, 18.68], [3.56, 8.24, 18.77], [9.03, 13.92, 19.85], [5.4, 7.4, 19.9], [4.02, 12.45, 19.99], [7.3, 10.72, 19.98], [1.9, 9.05, 20.08], [1.13, 7.18, 21.24], [6.38, 9.0, 21.29], [4.7, 14.23, 21.31], [2.97, 10.75, 21.32], [8.15, 12.4, 21.38], [2.91, 6.41, 22.63], [8.07, 8.09, 22.66], [6.4, 13.32, 22.67], [4.66, 9.85, 22.67], [1.3, 11.58, 22.75], [8.98, 9.84, 24.01], [3.77, 8.13, 24.01], [5.52, 11.59, 24.02], [7.23, 6.42, 24.06], [2.11, 13.33, 24.07], [7.25, 10.72, 25.36], [5.49, 7.28, 25.38], [8.97, 5.57, 25.39], [2.07, 9.0, 25.41], [3.82, 12.45, 25.42], [6.36, 9.01, 26.72], [8.1, 12.45, 26.74], [9.82, 7.28, 26.75], [4.68, 5.57, 26.77], [2.92, 10.73, 26.78], [8.07, 8.13, 28.07], [2.94, 6.43, 28.09], [4.66, 9.86, 28.12], [6.41, 13.33, 28.13], [9.8, 11.62, 28.14], [8.89, 9.86, 29.41], [3.78, 8.13, 29.46], [5.51, 11.61, 29.46], [2.1, 13.37, 29.48], [7.26, 6.44, 29.51], [2.02, 9.07, 30.74], [7.2, 10.71, 30.82], [5.47, 7.23, 30.83], [3.79, 12.45, 30.84], [9.05, 5.67, 30.89], [8.29, 12.4, 32.06], [2.86, 10.75, 32.14], [6.16, 9.02, 32.15], [4.79, 5.43, 32.23], [9.75, 7.54, 32.27], [7.23, 7.05, 13.98]], "top_of_the_easiest_route_A": [[1.14, 3.51, 0.18], [2.29, 1.55, 0.42], [5.96, 2.1, 0.69], [6.83, 5.95, 0.91], [0.69, 0.08, 1.31], [4.99, 7.39, 1.31], [3.16, 5.95, 1.7], [4.03, 2.1, 1.92], [7.7, 1.55, 2.19], [0.24, 3.51, 2.43], [1.67, 7.29, 2.92], [7.29, 5.19, 3.05], [3.61, 4.06, 3.06], [4.88, 0.3, 3.14], [6.64, -4.01, 33.38], [7.92, -0.24, 33.46], [4.24, 0.88, 33.46], [9.86, 2.98, 33.59], [1.14, 12.12, 0.18], [2.29, 10.16, 0.42], [5.96, 10.71, 0.69], [6.83, 14.56, 0.91], [0.69, 8.69, 1.31], [4.99, 16.0, 1.31], [3.16, 14.56, 1.7], [4.03, 10.7, 1.92], [7.7, 10.16, 2.19], [0.24, 12.12, 2.43], [1.67, 15.9, 2.92], [7.29, 13.79, 3.05], [3.61, 12.67, 3.06], [4.88, 8.9, 3.14], [6.64, 4.6, 33.38], [7.92, 8.37, 33.46], [4.24, 9.49, 33.46], [9.86, 11.59, 33.59], [1.78, 3.24, 4.25], [6.74, 1.13, 4.28], [5.38, 4.71, 4.36], [8.67, 6.45, 4.38], [3.23, -0.5, 4.46], [2.48, 1.37, 5.64], [7.74, -0.46, 5.66], [4.33, 6.41, 5.68], [6.06, 2.93, 5.69], [0.9, 4.76, 5.77], [4.28, 2.14, 7.02], [6.02, 7.32, 7.04], [0.84, 0.47, 7.06], [7.76, 3.82, 7.07], [2.64, 5.56, 7.09], [6.86, 5.58, 8.38], [1.76, 7.32, 8.38], [5.15, 0.42, 8.4], [3.46, 3.84, 8.43], [8.57, 2.1, 8.44], [8.62, 6.44, 9.7], [5.16, 4.74, 9.77], [3.47, -0.45, 9.79], [6.84, 1.26, 9.82], [1.74, 3.01, 9.8], [5.97, 3.03, 11.14], [0.86, 4.76, 11.13], [7.77, -0.51, 11.12], [2.6, 1.28, 11.13], [4.33, 6.45, 11.18], [7.73, 3.84, 12.46], [2.54, 5.66, 12.52], [4.26, 2.19, 12.51], [0.89, 0.41, 12.48], [6.13, -1.41, 12.56], [5.32, 0.47, 13.73], [8.51, 2.1, 13.81], [3.26, 3.9, 13.86], [1.8, -1.4, 13.65], [6.93, 5.43, 14.0], [3.73, -0.74, 14.77], [5.04, 4.6, 15.12], [1.38, 3.41, 15.24], [6.88, 1.29, 15.28], [8.34, 4.8, 15.92], [8.92, 6.93, 15.44], [4.53, 6.52, 16.3], [5.5, 2.74, 16.49], [3.69, 1.56, 17.39], [7.93, -0.05, 16.91], [1.76, 2.85, 17.5], [2.73, -1.87, 17.48], [6.36, -1.53, 17.82], [7.46, 5.14, 18.12], [8.91, 1.38, 18.52], [5.9, 3.47, 18.68], [2.17, 4.72, 18.8], [3.62, -0.26, 18.9], [9.0, 5.42, 19.9], [5.46, -1.13, 19.96], [3.97, 3.93, 19.98], [7.29, 2.2, 19.99], [1.85, 0.52, 20.09], [1.1, -1.34, 21.28], [6.4, 0.5, 21.32], [4.68, 5.69, 21.32], [2.94, 2.22, 21.31], [8.14, 3.87, 21.4], [2.9, -2.12, 22.63], [8.07, -0.41, 22.71], [6.38, 4.79, 22.68], [4.64, 1.32, 22.66], [1.26, 3.06, 22.73], [8.98, 1.32, 24.04], [3.76, -0.4, 24.01], [5.5, 3.06, 24.02], [7.22, -2.13, 24.05], [2.08, 4.79, 24.06], [7.24, 2.19, 25.37], [5.48, -1.27, 25.37], [8.95, -2.98, 25.39], [2.06, 0.45, 25.4], [3.8, 3.9, 25.42], [6.35, 0.45, 26.72], [8.09, 3.91, 26.74], [9.8, -1.28, 26.75], [4.67, -2.98, 26.76], [2.91, 2.18, 26.77], [8.06, -0.44, 28.07], [2.93, -2.13, 28.08], [4.65, 1.3, 28.11], [6.39, 4.77, 28.12], [9.79, 3.06, 28.14], [8.88, 1.29, 29.41], [3.77, -0.44, 29.46], [5.51, 3.04, 29.46], [2.09, 4.79, 29.48], [7.26, -2.13, 29.51], [2.02, 0.48, 30.74], [7.2, 2.13, 30.81], [5.46, -1.35, 30.83], [3.79, 3.87, 30.84], [9.05, -2.91, 30.89], [8.29, 3.81, 32.05], [2.86, 2.15, 32.14], [6.16, 0.43, 32.15], [4.8, -3.16, 32.23], [9.75, -1.05, 32.26], [1.78, 11.85, 4.25], [6.74, 9.73, 4.28], [5.38, 13.32, 4.36], [8.67, 15.05, 4.38], [3.23, 8.11, 4.46], [2.48, 9.98, 5.63], [7.75, 8.16, 5.68], [4.33, 15.02, 5.69], [6.07, 11.54, 5.68], [0.89, 13.37, 5.78], [4.28, 10.74, 7.01], [6.02, 15.92, 7.04], [0.82, 9.05, 7.03], [7.77, 12.43, 7.06], [2.64, 14.17, 7.1], [6.88, 14.18, 8.36], [1.76, 15.93, 8.38], [5.14, 9.02, 8.39], [3.46, 12.44, 8.42], [8.6, 10.75, 8.48], [8.62, 15.04, 9.7], [5.18, 13.33, 9.74], [3.46, 8.15, 9.79], [6.85, 9.86, 9.79], [1.72, 11.54, 9.74], [6.0, 11.62, 11.11], [0.8, 13.26, 11.01], [7.78, 8.12, 11.12], [2.58, 9.86, 11.14], [4.35, 15.02, 11.14], [7.75, 12.4, 12.44], [2.52, 14.09, 12.31], [4.28, 10.77, 12.48], [0.84, 9.02, 12.5], [6.13, 7.22, 12.54], [5.38, 9.1, 13.72], [8.63, 10.73, 13.86], [3.24, 12.46, 13.81], [1.88, 7.48, 13.92], [6.85, 13.93, 13.96], [3.73, 8.34, 15.07], [5.01, 13.1, 15.14], [1.36, 11.91, 15.13], [6.92, 9.95, 15.25], [8.39, 13.7, 15.8], [0.9, 7.08, 16.01], [4.67, 15.04, 16.3], [5.47, 11.26, 16.51], [3.64, 9.85, 16.92], [7.81, 8.49, 16.82], [1.82, 11.31, 17.31], [2.61, 6.59, 17.54], [6.26, 7.07, 17.8], [7.5, 13.72, 18.06], [8.91, 9.89, 18.49], [5.92, 12.06, 18.64], [2.18, 13.32, 18.58], [3.51, 8.36, 18.75], [8.94, 14.07, 19.95], [5.34, 7.49, 19.91], [3.97, 12.6, 19.89], [7.3, 10.76, 19.96], [1.85, 9.16, 20.07], [1.09, 7.31, 21.29], [6.36, 9.08, 21.28], [4.69, 14.29, 21.31], [2.94, 10.88, 21.27], [8.12, 12.44, 21.39], [2.88, 6.49, 22.63], [8.04, 8.17, 22.66], [6.38, 13.37, 22.68], [4.63, 9.95, 22.64], [1.27, 11.68, 22.73], [8.96, 9.9, 24.01], [3.75, 8.22, 23.99], [5.49, 11.65, 24.03], [7.22, 6.49, 24.06], [2.09, 13.4, 24.06], [7.23, 10.78, 25.36], [5.47, 7.35, 25.36], [8.95, 5.63, 25.39], [2.06, 9.07, 25.41], [3.8, 12.51, 25.43], [6.35, 9.06, 26.72], [8.09, 12.5, 26.74], [9.81, 7.33, 26.75], [4.67, 5.63, 26.76], [2.92, 10.79, 26.79], [8.06, 8.17, 28.07], [2.93, 6.47, 28.08], [4.65, 9.91, 28.12], [6.39, 13.37, 28.13], [9.79, 11.67, 28.13], [8.88, 9.9, 29.41], [3.77, 8.17, 29.46], [5.51, 11.64, 29.46], [2.09, 13.4, 29.48], [7.26, 6.48, 29.51], [2.02, 9.09, 30.74], [7.2, 10.73, 30.82], [5.46, 7.26, 30.83], [3.79, 12.48, 30.84], [9.04, 5.7, 30.89], [8.3, 12.42, 32.06], [2.86, 10.76, 32.14], [6.16, 9.03, 32.15], [4.8, 5.44, 32.23], [9.75, 7.56, 32.26], [2.13, 0.22, 16.17]]}, "notes_on_the_results": {"doubts": ["For As as an interstitial, or on a site beside an interstitial Si atom, at the boundary: in PBEsol, its highest point along [310] has a filled level above the crystal's conduction edge, so the defect's own charge there may not be the cell's.", "For As as an interstitial, or on a site beside an interstitial Si atom, at the boundary: in PBEsol, its highest point along [-130] has a filled level above the crystal's conduction edge, so the defect's own charge there may not be the cell's."]}, "run_times": ["search for forms and paths on the learned potential PET-MAD (253 atoms): 18,107 s on 16 vCPUs (AMD EPYC).", "r²SCAN relaxations of forms, paths and saddles in the DFT code, 90 runs (217 to 253 atoms): 93 to 6,834 s each on 16 vCPUs (AMD EPYC, AMD EPYC 9755, Intel Xeon).", "search for forms and paths on the learned potential PET-MAD, 17 runs (217 to 253 atoms): 7 to 12,451 s each on 8 vCPUs (AMD EPYC, Intel Xeon).", "r²SCAN single point, with a search for lower electronic states, in the DFT code, 14 runs (217 to 253 atoms): 26 to 49 s each on one H100.", "HSE06 stresses of the perfect crystal, for its lattice, in the DFT code (2 atoms): 7 s on 16 vCPUs (AMD EPYC).", "HSE06 single point, with a search for lower electronic states, in the DFT code, 8 runs (216 to 253 atoms): 27 to 66 s each on one H100.", "r²SCAN electronic permittivity of the perfect crystal (2 atoms): 3 s on 16 vCPUs (AMD EPYC).", "DD-PBE0 stresses of the perfect crystal, for its lattice, in the DFT code (2 atoms): 12 s on 16 vCPUs (AMD EPYC).", "DD-PBE0 single point, with a search for lower electronic states, in the DFT code, 8 runs (217 to 253 atoms): 32 to 72 s each on one H100.", "PBEsol stresses of the perfect crystal, for its lattice, in the DFT code (2 atoms): 3 s on 16 vCPUs (AMD EPYC).", "PBEsol single point, with a search for lower electronic states, in the DFT code, 8 runs (252 to 253 atoms): 16 to 30 s each on one H100.", "r²SCAN single point, with a search for lower electronic states, in the DFT code, 3 runs (217 to 252 atoms): 17 to 27 s each on one H200.", "HSE06 single point, with a search for lower electronic states, in the DFT code, 3 runs (217 to 252 atoms): 26 to 32 s each on one H200.", "DD-PBE0 single point, with a search for lower electronic states, in the DFT code, 3 runs (216 to 252 atoms): 28 to 32 s each on one H200.", "r²SCAN band edges of the perfect crystal (2 atoms): 3 s on 16 vCPUs (AMD EPYC).", "HSE06 band edges of the perfect crystal (2 atoms): 5 s on 16 vCPUs (AMD EPYC).", "DD-PBE0 band edges of the perfect crystal (2 atoms): 5 s on 16 vCPUs (AMD EPYC).", "PBEsol band edges of the perfect crystal (2 atoms): 3 s on 16 vCPUs (AMD EPYC).", "PBEsol single point, with a search for lower electronic states, in the DFT code, 3 runs (216 to 217 atoms): 182 to 393 s each on 8 vCPUs (AMD EPYC).", "r²SCAN single point, with a search for lower electronic states, in the DFT code (216 atoms): 206 s on 16 vCPUs (AMD EPYC)."]}